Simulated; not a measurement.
{"formula": "La2SbO5F", "space_group": "P2_1/c", "property": "orbital make-up of the electronic states", "method": {"name": "r²SCAN, with Löwdin's projections of the states", "program": "our DFT code", "known_error": "In our tests on 61 crystals, our DFT code and VASP agreed within 0.05 eV on a centre and 1 point on a share nine times in ten, but another choice of orbitals often changes a share by 10 to 60% of itself, and typically moves a centre by 0.1 eV, or by 0.3 for an early metal's d and 0.7 for a metal's p."}, "notes": ["Our DFT code projects the states on free atoms' orbitals, made orthogonal by Löwdin's method, and our own script averages over energy, so counts and shares are approximate.", "A shell's centre is the mean energy of the middle 80% of its filled states, over all its element's atoms, and its marks are the means around their 10% and 90% points. Its count includes its share of the bonds, so a formally empty shell has one too.", "What a shell has below the lowest energy that is counted, as in the 2s bands of N, O and F, is left out, so its count can be short.", "Energies are from the valence-band top, and states are counted down to −12 eV, or −17 for Sb 5s. A shell may have gaps between its marks, so its centre is a mean and needn't be a level. Weight in a distant band can pull a mark far out, and the centre too.", "The shares of the highest filled and the lowest empty state are means over any states that are degenerate with them. Those within 0.3 eV can differ, since a flatter band nearby can outweigh that state.", "The rest of the states lies in shells that aren't named, such as most elements' outer s, or in no orbital, as between the atoms. Most metals' empty p shells aren't projected on, so their neighbours' counts and shares take in part of that weight.", "The d shell of La is wide enough to take in part of the neighbours' states, so its weight in the filled states can be too high.", "The f shell of La is empty in the free atom, so its count is mixed in from other states, and its weight in the filled states depends much on the projection.", "r²SCAN puts the empty f levels of La too low, so their share of the lowest empty states can be too high.", "These states are calculated without spin–orbit coupling, which would split Sb 5p.", "The remaining notes are on the crystal's structure and ground state.", "The gap in r²SCAN is typically 20 to 30% too narrow, by our tests."], "structure": {"cell": {"a": 7.101, "b": 6.702, "c": 12.071, "beta": 122.01}, "sites": [["La", "4e", 0.0298, 0.2167, 0.411], ["La", "4e", 0.4098, 0.088, 0.286], ["Sb", "4e", 0.2902, 0.6454, 0.4289], ["O", "4e", 0.0103, 0.0696, 0.2103], ["O", "4e", 0.2322, 0.5528, 0.5642], ["O", "4e", 0.272, 0.5819, 0.9769], ["O", "4e", 0.3496, 0.7316, 0.2935], ["O", "4e", 0.378, 0.1487, 0.9278], ["F", "4e", 0.2219, 0.1164, 0.6441]], "relaxed_in": "r²SCAN", "starting_structure": "a guess, made by putting other elements into another crystal's structure, and relaxing or resizing it with learned potentials"}, "values": {"filled_shells": {"La 5d": {"electrons_per_atom": 1.1, "centre_eV": -2.5, "lower_mark_eV": -4.5, "upper_mark_eV": -0.8}, "La 4f": {"electrons_per_atom": 0.2, "centre_eV": -1.64, "lower_mark_eV": -4.0, "upper_mark_eV": -0.3}, "Sb 5s": {"electrons_per_atom": 0.7, "centre_eV": -7.24, "lower_mark_eV": -9.2, "upper_mark_eV": -6.3}, "Sb 5p": {"electrons_per_atom": 1.1, "centre_eV": -4.01, "lower_mark_eV": -4.8, "upper_mark_eV": -2.7}, "O 2p": {"electrons_per_atom": 4.9, "centre_eV": -1.68, "lower_mark_eV": -4.5, "upper_mark_eV": -0.4}, "F 2p": {"electrons_per_atom": 5.5, "centre_eV": -3.61, "lower_mark_eV": -4.1, "upper_mark_eV": -2.3}}, "shares_within_0.3_eV_of_the_valence_band_top_percent": {"O 2p": 92, "La 5d": 2, "La 4f": 2, "F 2p": 1, "the rest": 3}, "shares_within_0.3_eV_of_the_conduction_band_bottom_percent": {"La 4f": 28, "Sb 5s": 24, "O 2p": 19, "La 5d": 17, "Sb 5p": 1, "the rest": 11}, "shares_of_the_highest_filled_state_percent": {"O 2p": 93, "La 4f": 2, "La 5d": 1, "F 2p": 1, "the rest": 2}, "shares_of_the_lowest_empty_state_percent": {"Sb 5s": 26, "O 2p": 23, "La 4f": 11, "La 5d": 5, "the rest": 34}}, "ground_state": {"method": "r²SCAN", "program": "our DFT code", "energy_above_hull_meV_per_atom": 0, "magnetic_order": "none"}, "run_times": {"this_property": ["Our DFT code, r²SCAN single point with density of states (36 atoms, 48 k-points, 432-point k-mesh for the density of states): 2.4 min on 16 vCPUs (AMD EPYC)."]}}